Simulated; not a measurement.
{"formula": "Fr2SnCl4", "space_group": "I4/mmm", "property": "effective masses", "method": {"name": "r²SCAN+rVV10 without spin–orbit coupling or phonons, as the bare bands' conductivity masses, averaged over each edge's carriers at 300 K", "program": "The DFT code and BoltzTraP2 26.3.1", "known_error": "In our tests against HSE06 with spin–orbit coupling, r²SCAN's mean masses were 8% off for the electrons of 12 semiconductors and 13% off for the holes of nine, which were mostly too light."}, "notes": ["A carrier's mass is the harmonic mean over directions.", "The distance to the next band is the least at one k-point, among the states within 0.1 eV of the edge.", "Spin–orbit coupling on its heavy atoms can change the masses markedly.", "Values are capped at 50 mₑ. A heavier mass is only rough, and the interpolation's noise can make it far too light.", "Coordinates of k are in the reciprocal axes of the conventional cell.", "The remaining notes are on the crystal's structure and ground state.", "Nearly all the compounds of Fr from which the hull is built are copies of like elements' compounds, so a missing competing phase is likelier than usual.", "The gap of a halide in r²SCAN+rVV10 is typically 25 to 35% too narrow, by our tests.", "With spin–orbit coupling a gap in r²SCAN+rVV10 is usually too narrow, so it needn't be nearer the real one than the gap without."], "values": {"electron_mass_mₑ": 0.35, "electron_masses_by_direction_mₑ": {"in the ab plane": 0.24, "along c": 4.6}, "electron_density_of_states_mass_mₑ": 0.85, "effective_density_of_conduction_states_at_300_K_per_cm3": 2e+19, "conduction_bottom_at": "zone-boundary point k = (0.5, 0.5, 0)", "distance_to_the_next_conduction_band_eV": 0.0, "hole_mass_mₑ": 0.22, "hole_masses_by_direction_mₑ": {"in the ab plane": 0.14, "along c": "over 50"}, "hole_density_of_states_mass_mₑ": 0.75, "effective_density_of_valence_states_at_300_K_per_cm3": 1.6e+19, "valence_top_at": "zone-boundary point k = (0.5, 0.5, 0)", "distance_to_the_next_valence_band_eV": 2.83}, "structure": {"cell": {"a": 5.507, "c": 17.513}, "sites": [["Fr", "4e", 0, 0, 0.3587], ["Sn", "2a", 0, 0, 0], ["Cl", "4c", 0, 0.5, 0], ["Cl", "4e", 0, 0, 0.1607]], "relaxed_in": "r²SCAN+rVV10", "starting_structure": "a guess, made by putting other elements into another crystal's structure, with its cell estimated from like compounds, by learned potentials and a fit to DFT's volumes"}, "ground_state": {"method": "r²SCAN+rVV10", "program": "dft", "energy_above_hull_meV_per_atom": 21, "magnetic_order": "none"}, "notes_on_the_results": {"notes": ["Holes, whose edge lies at the zone-boundary point k = (0.5, 0.5, 0): 0.14 mₑ in the ab plane and 1400 along c, with a harmonic mean of 0.22. Their density-of-states mass, with all bands and valleys, is 0.75 mₑ. At the edge's own wavevector, the next band lies 2.92 eV lower. Among the states within 0.1 eV of the edge, that vertical distance falls to about 2.83 eV."]}, "run_times": {"this_property": ["r²SCAN+rVV10 single point with band energies (7 atoms, 32 k-points, bands at 30 k-points): 25 s on 4 vCPUs (Intel Xeon).", "r²SCAN+rVV10 single point with band energies, 5 runs (7 atoms, 32 k-points): from 8 s (bands at 251 k-points) to 20 s (bands at 320 k-points) on 16 vCPUs, summing to 73 s.", "BoltzTraP2, band interpolation and Boltzmann transport (7 atoms, 3 bands, 527 irreducible k-points): 10 s on 4 vCPUs (Intel Xeon).", "Together these used 22 vCPU-minutes."]}}